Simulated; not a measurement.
{"formula": "Fr2HgPdCl6", "space_group": "I4/mmm", "property": "relaxed structure and formation energy", "method": {"name": "r²SCAN+rVV10", "program": "dft", "known_error": "On compounds with a large volume per atom in our tests, it missed measured formation enthalpies by 0.06 eV per atom and volumes by 1.7% on average."}, "notes": ["A learned potential took the relaxation's first steps, and DFT finished it. No distortion of lower symmetry was looked for, except any that an order of spins or orbitals brings, so the crystal may be unstable against one.", "The values with spin–orbit coupling rest on a further run, with no atom moved. All the others leave it out.", "The hull is built from a list of measured and predicted phases of these elements, in the same method. Most of those were relaxed by a learned potential and then loosely by DFT, which in a few left the potential's cell as it was.", "A label such as Cl1 counts that element's sites, in the structure's order.", "Our list of phases has no other structure of this formula, so none was compared.", "Nearly all the compounds of Fr from which the hull is built are copies of like elements' compounds, so a missing competing phase is likelier than usual.", "Francium has no stable isotope, so this crystal is radioactive.", "In our tests on compounds of Rh, Ir, Pd, Pt or Au with oxygen or a halogen, the gap in r²SCAN+rVV10 was typically 30 to 50% narrower than HSE06's, which may itself be too wide."], "structure": {"cell": {"a": 7.44, "c": 10.671}, "sites": [["Fr", "4d", 0, 0.5, 0.25], ["Hg", "2a", 0, 0, 0], ["Pd", "2b", 0, 0, 0.5], ["Cl", "4e", 0, 0, 0.2203], ["Cl", "8h", 0.2789, 0.2789, 0]], "relaxed_in": "r²SCAN+rVV10", "before_relaxation": {"source": "a guess, made by putting other elements into another crystal's structure, with its cell estimated from like compounds, by learned potentials and a fit to DFT's volumes", "space_group": "I4/mmm", "cell": {"a": 7.522, "c": 10.892}, "sites": [["Fr", "4d", 0, 0.5, 0.25], ["Hg", "2a", 0, 0, 0], ["Pd", "2b", 0, 0, 0.5], ["Cl", "4e", 0, 0, 0.2195], ["Cl", "8h", 0.2779, 0.2779, 0]]}}, "values": {"formation_energy_eV_per_atom": -1.462, "energy_above_hull_meV_per_atom": 0, "band_gap_eV": 1.22, "gap_is_direct": false, "least_direct_gap_eV": 1.37, "density_g_per_cm3": 5.43, "volume_Å3_per_atom": 29.53, "magnetic_order": "none", "formation_energy_with_spin_orbit_eV_per_atom": -1.461, "band_gap_with_spin_orbit_eV": 1.21, "least_direct_gap_with_spin_orbit_eV": 1.35, "dimensions_of_bonding": 3, "is_polar": false, "nearest_neighbours_Å": {"Pd–Cl": 2.33, "Hg–Cl": 2.35, "Fr–Cl": 3.73}, "neighbours": {"Fr": "12 Cl (4 at 3.73 and 8 at 3.76 Å) [FrCl₁₂ cuboctahedron]", "Hg": "6 Cl (2 at 2.35 and 4 at 2.93 Å, the nearest two 180° apart)", "Pd": "6 Cl (4 at 2.33 and 2 at 2.98 Å) [PdCl₄ square]", "Cl1": "1 Hg at 2.35 Å, 1 Pd at 2.98 Å (Hg–Cl–Pd 180°) and 4 Fr at 3.73 Å", "Cl2": "1 Pd at 2.33 Å, 1 Hg at 2.93 Å (Pd–Cl–Hg 180°) and 4 Fr at 3.76 Å"}, "lowest_mixture_of_other_formulas": [{"formula": "FrHgCl3", "space_group": "P3_2", "share_of_atoms": 0.5, "formation_energy_eV_per_atom": -1.484, "structure_is_by_analogy": true}, {"formula": "FrPdCl3", "space_group": "Pm-3m", "share_of_atoms": 0.5, "formation_energy_eV_per_atom": -1.4, "structure_is_by_analogy": true}], "energy_above_that_mixture_meV_per_atom": -20}, "notes_on_the_results": {"notes": ["Through its 6 Cl, Hg shares corners with 6 Pd. Through its 6 Cl, Pd shares corners with 6 Hg. That count leaves out Fr.", "The formation energy is relative to bcc Fr (a calculated form, as the solid has never been made), solid Hg, fcc Pd (ferromagnetic in r²SCAN+rVV10, unlike the real metal; the moments lower that metal by about 10 meV per Pd atom) and Cl₂ molecules.", "The relaxed crystal is itself among the listed phases, one built by analogy with a form of Cs₂HgPdCl₆.", "No moments survive from a start with parallel spins.", "The band gap is indirect, from a point near k = (0.03, 0.03, 0.27) to the zone-boundary point k = (0.5, 0.5, 0.5). The least direct gap lies at the zone-boundary point k = (0.5, 0.5, 0.5). Here k is in the reciprocal axes of the conventional cell."]}, "run_times": {"relaxation_and_ground_state": ["The learned potential PET-MAD, first guess at the structure, which DFT may not use (10 atoms): 17 s on 4 vCPUs (AMD EPYC).", "r²SCAN+rVV10 single point, 3 runs (10 atoms): from 23 s (3×3×3 k-mesh) to 66 s (3×3×3 k-mesh, spin-polarised) on 4 vCPUs (Intel Xeon), summing to 2.6 min.", "r²SCAN+rVV10 relaxation (10 atoms, 3×3×3 k-mesh, 6 steps): 3.6 min on 4 vCPUs (Intel Xeon).", "r²SCAN+rVV10 single point with band energies, 3 runs (10 atoms, 3×3×3 k-mesh): from 40 s (bands at 37 k-points) to 53 s (bands at 12 k-points) on 4 vCPUs (Intel Xeon), summing to 2.3 min.", "r²SCAN+rVV10+SOC single point with band energies (10 atoms, 3×3×3 k-mesh, bands at 11 k-points): 38 s on 16 vCPUs (Intel Xeon).", "Together these used 45 vCPU-minutes."]}}